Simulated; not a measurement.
{"formula": "InCr3S5", "space_group": "C2/m", "property": "orbital make-up of the electronic states", "method": {"name": "r²SCAN, with Löwdin's projections of the states", "program": "our DFT code", "known_error": "In our tests on 61 crystals, our DFT code and VASP agreed within 0.05 eV on a centre and 1 point on a share nine times in ten, but another choice of orbitals often changes a share by 10 to 60% of itself, and typically moves a centre by 0.1 eV, or by 0.3 for an early metal's d and 0.7 for a metal's p."}, "notes": ["Our DFT code projects the states on free atoms' orbitals, made orthogonal by Löwdin's method, and our own script averages over energy, so counts and shares are approximate.", "A shell's centre is the mean energy of the middle 80% of its filled states, over all its element's atoms, and its marks are the means around their 10% and 90% points. Its count includes its share of the bonds, so a formally empty shell has one too.", "Energies are from the valence-band top, and states are counted down to −17 eV. A shell may have gaps between its marks, so its centre is a mean and needn't be a level. Weight in a distant band can pull a mark far out, and the centre too.", "The shares of the highest filled and the lowest empty state are means over any states that are degenerate with them. Those within 0.3 eV can differ, since a flatter band nearby can outweigh that state.", "The rest of the states lies in shells that aren't named, such as most elements' outer s, or in no orbital, as between the atoms. Most metals' empty p shells aren't projected on, so their neighbours' counts and shares take in part of that weight.", "These states are calculated without spin–orbit coupling, which would split In 5p.", "The remaining notes are on the crystal's structure and ground state.", "r²SCAN can choose the wrong magnetic order, or give one to a crystal that really has none."], "caution": "The crystal's structure or ground state is in some doubt; see the notes after the results.", "structure": {"cell": {"a": 19.38, "b": 3.485, "c": 12.017, "beta": 121.88}, "sites": [["In", "4i", 0.2283, 0, 0.3116], ["Cr", "2a", 0, 0, 0], ["Cr", "2c", 0, 0, 0.5], ["Cr", "4i", 0.3362, 0, 0.1127], ["Cr", "4i", 0.4869, 0, 0.728], ["S", "4i", 0.0768, 0, 0.8939], ["S", "4i", 0.0899, 0, 0.4158], ["S", "4i", 0.2456, 0, 0.8821], ["S", "4i", 0.4195, 0, 0.8466], ["S", "4i", 0.4219, 0, 0.3503]], "relaxed_in": "r²SCAN", "starting_structure": "a guess, made by putting other elements into another crystal's structure, and relaxing or resizing it with learned potentials"}, "values": {"filled_shells": {"In 5s": {"electrons_per_atom": 1.8, "centre_eV": -3.11, "lower_mark_eV": -5.9, "upper_mark_eV": -0.8}, "In 5p": {"electrons_per_atom": 1.0, "centre_eV": null, "lower_mark_eV": null, "upper_mark_eV": -1.1}, "Cr 3d": {"electrons_per_atom": 4.7, "centre_eV": -2.39, "lower_mark_eV": -5.7, "upper_mark_eV": -0.8}, "S 3p": {"electrons_per_atom": 4.7, "centre_eV": -3.22, "lower_mark_eV": -5.4, "upper_mark_eV": -1.0}}, "shares_within_0.3_eV_of_the_valence_band_top_percent": {"S 3p": 54, "Cr 3d": 32, "In 5s": 8, "In 5p": 3, "the rest": 3}, "shares_within_0.3_eV_of_the_conduction_band_bottom_percent": {"Cr 3d": 63, "S 3p": 18, "In 5p": 9, "In 5s": 1, "the rest": 9}, "shares_of_the_highest_filled_state_percent": {"S 3p": 58, "Cr 3d": 29, "In 5s": 7, "In 5p": 2, "the rest": 3}, "shares_of_the_lowest_empty_state_percent": {"Cr 3d": 53, "In 5p": 26, "S 3p": 8, "the rest": 13}}, "ground_state": {"method": "r²SCAN", "program": "our DFT code", "energy_above_hull_meV_per_atom": 2, "magnetic_order": "antiferromagnetic"}, "notes_on_the_results": {"notes": ["Part of In 5p lies far down, among the s bands, which pull its lower mark down to −13.0 eV, and can pull its centre too, which comes out at −4.89 eV, so neither is given as a value.", "The remaining notes are on the crystal's structure and ground state.", "In its magnetic order, a distortion shifts atoms by up to 0.04 Å, which is averaged out in the structure that is given.", "Without a U, the gap in r²SCAN of a compound with moments on an open d shell can be several times too narrow."]}, "run_times": {"this_property": ["Our DFT code, r²SCAN single point with density of states (36 atoms, 8×8×8 k-mesh, 16×16×16 k-mesh for the density of states, spin-polarised): 65 min on 32 vCPUs (AMD EPYC)."]}}